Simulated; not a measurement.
{"formula": "Sr3Zn9In2", "space_group": "Immm", "property": "plasma frequency and Fermi velocity", "method": {"name": "r²SCAN", "program": "The DFT code and BoltzTraP2 26.3.1", "known_error": "In our tests on 28 metals, its plasma frequencies missed the measured ones by 13% in the median and were mostly too high, most of all in the magnets Fe and FeSn, at 1.7 and 2.6 times the measured."}, "notes": ["BoltzTraP2 interpolated the bands from 2236 irreducible k-points. The sums over the Fermi surface are at 300 K, without spin–orbit coupling. The plasma frequency is Drude's, unscreened. All electrons are taken to have one mean free path λ, which isn't calculated. Correlations that make electrons heavier are left out."], "structure": {"cell": {"a": 4.562, "b": 9.392, "c": 13.8}, "sites": [["Sr", "2a", 0, 0, 0], ["Sr", "4i", 0, 0, 0.2955], ["Zn", "2d", 0.5, 0, 0.5], ["Zn", "8l", 0, 0.2786, 0.1429], ["Zn", "8l", 0, 0.3607, 0.334], ["In", "4h", 0, 0.1956, 0.5]], "relaxed_in": "r²SCAN", "starting_structure": "a guess, made by putting other elements into a known structure and scaling its cell"}, "values": {"plasma_frequency_eV": 4.33, "rms_fermi_velocity_1e5_m_per_s": 5.85, "resistivity_times_mean_free_path_1e-16_ohm_m2": 16.7, "lowest_plasma_frequency_eV": 4.03, "highest_plasma_frequency_eV": 4.65, "resistivity_times_mean_free_path_along_best_axis_1e-16_ohm_m2": 15.2, "resistivity_times_mean_free_path_along_worst_axis_1e-16_ohm_m2": 18.2}, "ground_state": {"method": "r²SCAN", "program": "dft", "energy_above_hull_meV_per_atom": 90, "magnetic_order": "none"}, "notes_on_the_results": {"notes": ["The plasma frequency is 4.65 eV along a, 4.30 along c and 4.03 along b, with a root mean square of 4.33. On their own k-mesh, these sums have 0.44 states per eV and atom at the Fermi level.", "The resistivity times λ is 15.2 × 10⁻¹⁶ Ω m² along a, 16.9 along c and 18.2 along b, with a harmonic mean of 16.7."]}, "run_times": {"this_property": ["r²SCAN single point with band energies, 9 runs (14 atoms, 144 k-points): from 21 s (bands at 320 k-points) to 78 s (bands at 2,236 k-points) on 16 vCPUs, summing to 7.3 min.", "BoltzTraP2, band interpolation and Boltzmann transport, 5 runs (14 atoms, 7 bands): from 4 s (54 irreducible k-points) to 47 s (2,236 irreducible k-points) on 4 vCPUs (AMD EPYC), summing to 77 s.", "Together these used 2.0 vCPU-hours."]}}